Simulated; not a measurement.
{"formula": "Fr2VS2", "space_group": "Ibam", "property": "orbital make-up of the electronic states", "method": {"name": "r²SCAN+rVV10, with Löwdin's projections of the states", "program": "our DFT code", "known_error": "In our tests on 61 crystals, our DFT code and VASP agreed within 0.05 eV on a centre and 1 point on a share nine times in ten, but another choice of orbitals often changes a share by 10 to 60% of itself, and typically moves a centre by 0.1 eV, or by 0.3 for an early metal's d and 0.7 for a metal's p."}, "notes": ["Our DFT code projects the states on free atoms' orbitals, made orthogonal by Löwdin's method, and our own script averages over energy, so counts and shares are approximate.", "A shell's centre is the mean energy of the middle 80% of its filled states, over all its element's atoms, and its marks are the means around their 10% and 90% points. Its count includes its share of the bonds, so a formally empty shell has one too.", "Energies are from the valence-band top, and states are counted down to −17 eV. A shell may have gaps between its marks, so its centre is a mean and needn't be a level. Weight in a distant band can pull a mark far out, and the centre too.", "The shares of the highest filled and the lowest empty state are means over any states that are degenerate with them. Those within 0.3 eV can differ, since a flatter band nearby can outweigh that state.", "The rest of the states lies in shells that aren't named, such as most elements' outer s, or in no orbital, as between the atoms. At the lowest empty state it is so large that the named shells are a poor description. Most metals' empty p shells aren't projected on, so their neighbours' counts and shares take in part of that weight.", "The values leave out spin–orbit coupling.", "The remaining notes are on the crystal's structure and ground state.", "Nearly all the compounds of Fr from which the hull is built are copies of like elements' compounds, so a missing competing phase is likelier than usual.", "Without a U, the gap in r²SCAN+rVV10 of a compound with moments on an open d shell can be several times too narrow.", "r²SCAN+rVV10 can choose the wrong magnetic order, or give one to a crystal that really has none."], "values": {"filled_shells": {"V 3d": {"electrons_per_atom": 3.8, "centre_eV": -1.58, "lower_mark_eV": -4.7, "upper_mark_eV": -0.1}, "S 3p": {"electrons_per_atom": 5.1, "centre_eV": -3.72, "lower_mark_eV": -4.8, "upper_mark_eV": -2.9}}, "shares_within_0.3_eV_of_the_valence_band_top_percent": {"V 3d": 80, "S 3p": 11, "the rest": 9}, "shares_within_0.3_eV_of_the_conduction_band_bottom_percent": {"V 3d": 61, "S 3p": 13, "the rest": 27}, "shares_of_the_highest_filled_state_percent": {"V 3d": 78, "S 3p": 10, "the rest": 12}, "shares_of_the_lowest_empty_state_percent": {"S 3p": 1, "the rest": 99}}, "structure": {"cell": {"a": 7.368, "b": 14.013, "c": 6.448}, "sites": [["Fr", "8j", 0.1594, 0.347, 0], ["V", "4a", 0, 0, 0.25], ["S", "8j", 0.1685, 0.0907, 0]], "relaxed_in": "r²SCAN+rVV10", "starting_structure": "a guess, made by putting other elements into another crystal's structure, with its cell estimated from like compounds, by learned potentials and a fit to DFT's volumes"}, "ground_state": {"method": "r²SCAN+rVV10", "program": "our DFT code", "energy_above_hull_meV_per_atom": 88, "magnetic_order": "antiferromagnetic"}, "run_times": {"this_property": ["Our DFT code, r²SCAN+rVV10 single point with density of states (20 atoms, 5×5×5 k-mesh, 10×10×10 k-mesh for the density of states, spin-polarised): 5.5 min on 16 vCPUs (AMD EPYC)."]}}